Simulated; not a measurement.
{"series": "Competing phases: perovskite CaTiO₃ with 4 Sr for Ca in 8 formula units, made neutral, with its cations in a quasi-random order, stress-free", "what_changes": "what makes it neutral", "about": "These values are gathered from the members' own records, and the series may have further members that aren't given here. A pair of members is compared in the methods that have both. The methods disagree on it if two put it in opposite orders, each by more than any stated margin, and it's otherwise too close to tell if one is within that margin. Signs are counted likewise. A percentage is null where the mean size is within the margin. Agreement between methods doesn't show that they're right.", "quantities": [{"quantity": "its energy over the compounds into which it could split, in meV per formula unit", "methods_and_checks": ["DFT in VASP at 0 K, in small ordered cells, from structures that the learned potential PET-MAD proposed. Each functional has its own relaxations, but for HSE06, which is on the r²SCAN+rVV10 structures. For such cells it has no check against measurements. A doped cell is one arrangement in one shape of cell, either of which can decide the sign of a change."], "members": [{"member": "4 Hf for Ti", "note": "As the cell repeats, its added Sr and Hf atoms form an endless network of sites under 4 Å apart. ", "r²SCAN+rVV10": 120.9, "PBEsol": 112.6, "LDA": 126.7, "HSE06": 115.4}, {"member": "4 Zr for Ti", "note": "As the cell repeats, its added Sr and Zr atoms form an endless network of sites under 4 Å apart. ", "r²SCAN+rVV10": 127.7, "PBEsol": 114.1, "LDA": 130.7, "HSE06": 120.3}], "agreement": {"margin": 1.5, "all methods": {"on_each_member's_sign": {"agree": 2, "disagree": 0}, "on_each_pair's_order": {"agree": 0, "disagree": 0, "too_close_to_tell": 1}}, "PBEsol against r²SCAN+rVV10": {"on_each_member's_sign": {"agree": 2, "disagree": 0}, "on_each_pair's_order": {"agree": 0, "disagree": 0, "too_close_to_tell": 1}, "mean_difference": -11.0, "mean_absolute_difference_as_percent_of_the_mean_size": 8.8, "mean_absolute_difference_in_changes_between_members_as_percent_of_their_mean_size": 77.9}, "LDA against r²SCAN+rVV10": {"on_each_member's_sign": {"agree": 2, "disagree": 0}, "on_each_pair's_order": {"agree": 1, "disagree": 0}, "mean_difference": 4.4, "mean_absolute_difference_as_percent_of_the_mean_size": 3.5, "mean_absolute_difference_in_changes_between_members_as_percent_of_their_mean_size": 41.2}, "HSE06 against r²SCAN+rVV10": {"on_each_member's_sign": {"agree": 2, "disagree": 0}, "on_each_pair's_order": {"agree": 1, "disagree": 0}, "mean_difference": -6.45, "mean_absolute_difference_as_percent_of_the_mean_size": 5.2, "mean_absolute_difference_in_changes_between_members_as_percent_of_their_mean_size": 27.9}}}]}